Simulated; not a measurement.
{"formula": "Hf5In3B", "space_group": "P6_3/mcm", "property": "orbital make-up of the electronic states", "method": {"name": "r²SCAN, with Löwdin's projections of the states", "program": "our DFT code", "known_error": "In our tests on 61 crystals, our DFT code and VASP agreed within 0.05 eV on a centre and 1 point on a share nine times in ten, but another choice of orbitals often changes a share by 10 to 60% of itself, and typically moves a centre by 0.1 eV, or by 0.3 for an early metal's d and 0.7 for a metal's p."}, "notes": ["Our DFT code projects the states on free atoms' orbitals, made orthogonal by Löwdin's method, and our own script averages over energy, so counts and shares are approximate.", "A shell's centre is the mean energy of the middle 80% of its filled states, over all its element's atoms, and its marks are the means around their 10% and 90% points. Its count includes its share of the bonds, so a formally empty shell has one too.", "Energies are from the Fermi level, and states are counted down to −17 eV. A shell may have gaps between its marks, so its centre is a mean and needn't be a level. Weight in a distant band can pull a mark far out, and the centre too.", "Densities of states are of both spins, and are converged to about 5%, except beside narrow peaks and in dips. Those at the Fermi level are averaged over about 0.1 eV, so beside a steep edge they take in its tail.", "The rest of the states lies in shells that aren't named, such as most elements' outer s, or in no orbital, as between the atoms. Most metals' empty p shells aren't projected on, so their neighbours' counts and shares take in part of that weight.", "These states are calculated without spin–orbit coupling, which would split Hf 5d and In 5p."], "structure": {"cell": {"a": 8.514, "c": 5.722}, "sites": [["Hf", "4d", "1/3", "2/3", 0], ["Hf", "6g", 0.2256, 0, 0.25], ["In", "6g", 0.6026, 0, 0.25], ["B", "2b", 0, 0, 0]], "relaxed_in": "r²SCAN", "starting_structure": "a guess, made by putting other elements into another crystal's structure, and relaxing or resizing it with learned potentials"}, "values": {"filled_shells": {"Hf 5d": {"electrons_per_atom": 3.0, "centre_eV": -1.88, "lower_mark_eV": -5.6, "upper_mark_eV": -0.3}, "In 5s": {"electrons_per_atom": 1.1, "centre_eV": -5.99, "lower_mark_eV": -7.9, "upper_mark_eV": -2.8}, "In 5p": {"electrons_per_atom": 2.4, "centre_eV": -2.28, "lower_mark_eV": -5.8, "upper_mark_eV": -0.6}, "B 2p": {"electrons_per_atom": 2.5, "centre_eV": -2.46, "lower_mark_eV": -5.1, "upper_mark_eV": -1.1}}, "states_at_the_fermi_level_per_eV_per_atom": 0.48, "mean_states_per_eV_per_atom_in_ranges_from_the_fermi_level": {"−1.5 to 0 eV": 0.79, "−0.3 to 0 eV": 0.58, "0 to 0.3 eV": 0.55, "0 to 1.5 eV": 0.45}, "shares_at_the_fermi_level_percent": {"Hf 5d": 77, "In 5p": 14, "B 2p": 3, "In 5s": 1, "the rest": 5}, "states_at_the_fermi_level_per_eV_per_atom_of_its_element": {"Hf 5d": 0.67, "In 5s": 0.019, "In 5p": 0.21, "B 2p": 0.12}}, "ground_state": {"method": "r²SCAN", "program": "our DFT code", "energy_above_hull_meV_per_atom": 0, "magnetic_order": "none"}, "notes_on_the_results": {"notes": ["Within 1.5 eV of the Fermi level the density of states, per eV and atom and averaged over about 0.1 eV, is highest (1.20) at −0.55 eV. It stays above half of that from −0.72 to −0.18 eV. Within 1.5 eV of the Fermi level it is lowest (0.13) at +1.45 eV."]}, "run_times": {"this_property": ["Our DFT code, r²SCAN single point with density of states (18 atoms, 150 k-points, 972-point k-mesh for the density of states): 55 s on 16 vCPUs (Intel Xeon)."]}}